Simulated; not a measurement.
{"series": "Defects on a site of In in zinc-blende InP, at the charge -2", "what_changes": "the guest", "about": "These values are gathered from the members' own records, and the series may have further members that aren't given here. A pair of members is compared in the methods that have both. The methods disagree on it if two put it in opposite orders, each by more than any stated margin, and it's otherwise too close to tell if one is within that margin. Signs are counted likewise. A percentage is null where the mean size is within the margin. Agreement between methods doesn't show that they're right.", "quantities": [{"quantity": "the relaxation volume with the Fermi level tied to the valence band's edge, in Å³", "methods_and_checks": ["Plane-wave PAW DFT, from supercells' stresses, with each method on its own lattice. Against measurements, and as a share of their mean size, HSE06 missed the volumes of 12 dopants in Si, Ge, GaAs and diamond by 20% on average, the pressure shifts of 16 levels in Si, Ge, GaAs and InP by 19%, and the traceless dipoles of 6 defects in Si and diamond by 26%, with every clear sign right. Most of those levels' shifts are largely the band's own. No other host was checked, and so no oxide or nitride."], "members": [{"member": "Ag on a site of In", "HSE06": -3.3, "DD-r²SCAN": -3.9, "r²SCAN": -4.5}, {"member": "Au on a site of In", "HSE06": -6.1, "DD-r²SCAN": -6.5, "r²SCAN": -6.7}, {"member": "Cu on a site of In", "HSE06": -15.8, "DD-r²SCAN": -16.9, "r²SCAN": -17.8}, {"member": "Li on a site of In", "HSE06": -8.1, "DD-r²SCAN": -7.9, "r²SCAN": -8.4}, {"member": "Na on a site of In", "HSE06": 7.3, "DD-r²SCAN": 6.9, "r²SCAN": 6.6}, {"member": "a vacancy of In", "HSE06": -15.1, "DD-r²SCAN": -15.9, "r²SCAN": -17.7}], "agreement": {"margin": 0.7, "all methods": {"on_each_member's_sign": {"agree": 6, "disagree": 0}, "on_each_pair's_order": {"agree": 14, "disagree": 0, "too_close_to_tell": 1}}, "DD-r²SCAN against HSE06": {"on_each_member's_sign": {"agree": 6, "disagree": 0}, "on_each_pair's_order": {"agree": 14, "disagree": 0, "too_close_to_tell": 1}, "mean_difference": -0.517, "mean_absolute_difference_as_percent_of_the_mean_size": 6.3, "mean_absolute_difference_in_changes_between_members_as_percent_of_their_mean_size": 5.2}, "r²SCAN against HSE06": {"on_each_member's_sign": {"agree": 6, "disagree": 0}, "on_each_pair's_order": {"agree": 14, "disagree": 0, "too_close_to_tell": 1}, "mean_difference": -1.23, "mean_absolute_difference_as_percent_of_the_mean_size": 13.3, "mean_absolute_difference_in_changes_between_members_as_percent_of_their_mean_size": 10.6}}}]}